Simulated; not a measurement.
{"formula": "FrAu", "space_group": "Cmcm", "property": "orbital make-up of the electronic states", "method": {"name": "r²SCAN, with Löwdin's projections of the states", "program": "our DFT code", "known_error": "In our tests on 61 crystals, our DFT code and VASP agreed within 0.05 eV on a centre and 1 point on a share nine times in ten, but another choice of orbitals often changes a share by 10 to 60% of itself, and typically moves a centre by 0.1 eV, or by 0.3 for an early metal's d and 0.7 for a metal's p."}, "notes": ["Our DFT code projects the states on free atoms' orbitals, made orthogonal by Löwdin's method, and our own script averages over energy, so counts and shares are approximate.", "A shell's centre is the mean energy of the middle 80% of its filled states, over all its element's atoms, and its marks are the means around their 10% and 90% points. Its count includes its share of the bonds, so a formally empty shell has one too.", "Energies are from the Fermi level, and states are counted down to −12 eV. A shell may have gaps between its marks, so its centre is a mean and needn't be a level. Weight in a distant band can pull a mark far out, and the centre too.", "Densities of states are of both spins, and are converged to about 5%, except beside narrow peaks and in dips. Those at the Fermi level are averaged over about 0.1 eV, so beside a steep edge they take in its tail.", "The empty d shell of Fr isn't projected on, though those of Ca, Sr and Ba are. So the other atoms' figures take in part of that weight, and can read up to about a fifth higher than they would beside one of those three.", "These states are calculated without spin–orbit coupling, which would split Au 5d.", "The remaining notes are on the crystal's structure and ground state.", "Nearly all the compounds of Fr from which the hull is built are copies of like elements' compounds, so a missing competing phase is likelier than usual."], "caution": "Some of these results are doubtful; see the notes after them.", "values": {"filled_shells": {"Au 5d": {"electrons_per_atom": 9.9, "centre_eV": -3.39, "lower_mark_eV": -4.2, "upper_mark_eV": -2.6}}, "states_at_the_fermi_level_per_eV_per_atom": 0.014, "mean_states_per_eV_per_atom_in_ranges_from_the_fermi_level": {"−1.5 to 0 eV": 0.29, "−0.3 to 0 eV": 0.037, "0 to 0.3 eV": 0.031, "0 to 1.5 eV": 0.26}, "shares_at_the_fermi_level_percent": {"Au 5d": 4, "the rest": 96}, "states_at_the_fermi_level_per_eV_per_atom_of_its_element": {"Au 5d": 0.001}}, "structure": {"cell": {"a": 5.141, "b": 12.873, "c": 5.018}, "sites": [["Fr", "4c", 0, 0.1432, 0.25], ["Au", "4c", 0, 0.4422, 0.25]], "relaxed_in": "r²SCAN", "starting_structure": "a guess, made by putting other elements into another crystal's structure, with its cell estimated from like compounds, by learned potentials and a fit to DFT's volumes"}, "ground_state": {"method": "r²SCAN", "program": "our DFT code", "energy_above_hull_meV_per_atom": 0, "magnetic_order": "none"}, "notes_on_the_results": {"notes": ["Within 1.5 eV of the Fermi level the density of states, per eV and atom and averaged over about 0.1 eV, is highest (0.71) at −0.75 eV. It stays above half of that from −1.03 to −0.58 eV. Within 1.5 eV of the Fermi level it is lowest (0.009) at +0.05 eV.", "The rest of the states lies in shells that aren't named, such as most elements' outer s, or in no orbital, as between the atoms. At the Fermi level it is so large that the named shells are a poor description. Most metals' empty p shells aren't projected on, so their neighbours' counts and shares take in part of that weight.", "The remaining notes are on the crystal's structure and ground state.", "An estimate puts this formula's other structure higher. It rests on a stored DFT result in our DFT code's r²SCAN.", "The ground state's bands, in r²SCAN, touch or overlap only slightly, and that functional can close a real gap."]}, "run_times": {"this_property": ["Our DFT code, r²SCAN single point with density of states (4 atoms, 448 k-points, 2,548-point k-mesh for the density of states): 23 s on 16 vCPUs (Intel Xeon)."]}}